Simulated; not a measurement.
{"material": "Fm-3m Cu(111) on P2/c YTaO₄(010)", "family": "metals on semiconductors and insulators", "design": {"substrate": "YTaO4", "film": "Cu", "fit": 1}, "method": "One abrupt interface between two stoichiometric slabs in vacuum, at 0 K, with the film strained to the substrate. Indices are on the axes of each space group's standard setting. Each crystal was relaxed beforehand in r²SCAN+rVV10 in VASP. The learned potential PET-MAD ranked its faces and endings, and with D3 chose the arrangement, and but for magnetic metals and some other magnets set the film's thinning and inner displacements and each slab's far face, which DFT holds as they are. r²SCAN+rVV10 in our DFT code (PAW, 480 eV, dipole correction) relaxed up to 6 Å on each side of the interface, and the same atoms of each slab alone, for up to three pairs of endings. The values are those of the pair with the highest work of separation less the cost of its two cuts, which is the potential's less what the bare slabs gain in DFT. Band edges are those of the unstrained bulk crystals in HSE06, plus any spin–orbit shift from r²SCAN in VASP, lined up by the atoms' potentials in each slab's middle, and followed to the interface along any field there.", "check_against_measurements": {"summary": "The barriers were compared with published measurements on 249 pairs, whatever face was measured and with a pair's two barriers related by its measured gap, and were 0.45 eV off for electrons and 0.53 for holes (root mean square), with the largest misses on wide gaps. Their differences between two substrates under one metal beat predicting none, though for electrons only narrowly without the gaps of over 5 eV, but those between two metals on one substrate didn't: they were 0.44 eV off against 0.38, though 70% of those measured at 0.2 eV or more had the right sign. The works were compared with those of 62 pairs, mostly from liquid drops on ceramics or glass and then raised by 28% (the median by which the solid metals' calculated surface energies exceed their liquids' measured surface tensions), and were 0.76 J/m² too high on average, most of all on nitrides, SiC and diamond, and their differences were worse than predicting none (1.04 against 0.54 J/m²). The dipole is unchecked. Where two metals' barriers were calculated to differ by 0.65 eV or more, the measured difference was typically a third of that, so a ranking of metals is the calculation's, and may not hold in real contacts. The 25 electron barriers that were calculated at 0.6 eV or less, with 1.5 eV or more for holes, were 0.5 eV too low on average. About a fifth of the library was added after this comparison: most of its magnets, ordered alloys and semimetals, every crystal of over 24 atoms, and those with Pr, Nd or a noble gas. Eleven electron barriers with those metals, seven of them Cr's, were then 0.77 eV off, or 0.43 without Cr on BN, which was 2.2 eV too low. Three more were stopped unfinished.", "properties": {"electron barrier": {"bar": "missed, with an error in a change of substrate of 0.63 eV, against a bar of 0.40 and 1.31 for predicting no change", "least_change_taken_as_resolved": "0.65 eV"}, "hole barrier": {"bar": "missed, with an error in a change of substrate of 0.80 eV, against a bar of 0.40 and 1.71 for predicting no change", "least_change_taken_as_resolved": "0.8 eV"}}, "failed": {"a barrier's change between two metals on one substrate": "an error of 0.44 eV, against a bar of 0.40 and 0.38 for predicting no change", "work of separation": "an error in a change of 1.04 J/m², against a bar of 0.45 and 0.54 for predicting no change"}}, "warnings": ["Nothing tests how far the two crystals would react in time, or whether this interface could be grown. Other faces, endings or oxygen contents can give very different values."], "caution": "Some of these results are doubtful; see the notes after them.", "substrate": {"formula": "YTaO4", "space_group": "P2/c", "lattice_lengths_A": [5.108, 5.432, 5.293], "face": "(010)", "cells_in_the_ending": 1, "outer_planes_before_relaxing": "O₂, Y at 0.8 Å, Ta at 1.2 Å, O₂ at 1.9 Å", "on_the_relaxed_bare_face": "each element's outermost atom lies at a depth of 0.0 Å for O, 0.9 Å for Y and 1.1 Å for Ta", "hse06_gap_eV": 5.63, "r2scan_rvv10_gap_without_spin_orbit_coupling_eV": 4.56, "spin_orbit_coupling_included": true, "bare_ionisation_energy_eV": 8.67, "bare_electron_affinity_eV": 3.03}, "film": {"formula": "Cu", "space_group": "Fm-3m", "lattice_lengths_A": [3.569, 3.569, 3.569], "face": "(111)", "cells_in_the_ending": 1, "outer_planes_before_relaxing": "Cu, Cu at 2.1 Å", "note": "The lattice lengths are the unstrained crystal's, and the bare levels the strained film's.", "bare_work_function_eV": 4.99}, "fit": "10 cells of Cu(111) on 2 of YTaO₄(010), with [01-1] along [100], in 53.7 Å² and 156 atoms; the film is strained by +1.2% and −3.8% in the plane and +1.0% along its normal", "values": {"electron_barrier_eV": 1.03, "hole_barrier_eV": 4.6, "work_of_separation_J_per_m2": 0.67, "shortest_distance_across_A": 2.12, "interface_dipole_eV": 0.93}, "standard_errors": {}, "definitions": {"electron_barrier_eV": "The substrate's conduction edge less the Fermi level.", "hole_barrier_eV": "The Fermi level less the substrate's valence edge.", "work_of_separation_J_per_m2": "The energy to part the interface into two relaxed slabs, with the film still strained.", "shortest_distance_across_A": "The shortest distance between an atom of the substrate and one of the film.", "interface_dipole_eV": "How far joining raises the film's levels against the substrate's, from where a common vacuum level puts them."}, "search": ["the learned potential PET-MAD, with D3's dispersion, relaxed 32 placings, and has a work of separation of 0.93 J/m² for this one", "YTaO₄ ends, before relaxing and in one cell of its face, in O₂, Y at 0.8 Å, Ta at 1.2 Å, O₂ at 1.9 Å"], "other_endings": [], "bonding": "shortest distance across 2.12 Å (Cu–O, the film's atom first); contacts within 1.17 times their covalent radii and 0.7 Å of both atoms' shortest: Cu–O 7.4 per nm² at 2.12–2.20 Å, Cu–Y 5.6 per nm² at 3.03–3.27 Å", "structure": {"cell_A": [[5.108, 0.0, 0.0], [1.203, 10.517, 0.0], [0.0, 0.0, 48.0]], "symbols": "O O Y Ta O O O O Ta Y O O O O Y Ta O O O O Ta Y O O O O Y Ta O O O O Ta Y O O O O Y Ta O O O O Ta Y O O O O Y Ta O O O O Ta Y O O O O Y Ta O O O O Ta Y O O O O Y Ta O O O O Ta Y O O O O Y Ta O O O O Ta Y O O Cu Cu Cu Cu Cu Cu Cu Cu Cu Cu Cu Cu Cu Cu Cu Cu Cu Cu Cu Cu Cu Cu Cu Cu Cu Cu Cu Cu Cu Cu Cu Cu Cu Cu Cu Cu Cu Cu Cu Cu Cu Cu Cu Cu Cu Cu Cu Cu Cu Cu Cu Cu Cu Cu Cu Cu Cu Cu Cu Cu", "substrate_atoms": 96, "positions_from_the_learned_potential_A": [[1.73, 2.41, 7.4], [3.68, 0.23, 7.4], [5.56, 3.95, 8.36], [2.7, 1.32, 8.51], [1.34, 0.08, 9.26], [4.07, 2.55, 9.26], [4.33, 5.2, 10.06], [1.68, 2.69, 10.06], [3.0, 3.94, 10.76], [5.26, 1.32, 11.11], [4.18, 3.13, 11.95], [1.83, 4.76, 11.95], [1.52, 2.11, 12.85], [3.89, 0.52, 12.85], [5.56, 3.94, 13.68], [2.7, 1.31, 14.06], [1.37, 0.04, 14.78], [4.04, 2.59, 14.78], [4.34, 5.22, 15.46], [1.67, 2.67, 15.46], [3.01, 3.94, 16.18], [5.26, 1.31, 16.57], [4.19, 3.15, 17.39], [1.82, 4.74, 17.39], [1.52, 2.11, 18.28], [3.89, 0.52, 18.28], [5.56, 3.94, 19.11], [2.7, 1.31, 19.5], [1.37, 0.04, 20.22], [4.04, 2.59, 20.22], [4.34, 5.22, 20.89], [1.67, 2.67, 20.89], [3.01, 3.94, 21.61], [5.26, 1.31, 22.0], [4.19, 3.15, 22.82], [1.82, 4.74, 22.82], [1.53, 2.12, 23.78], [3.88, 0.51, 23.78], [5.56, 3.95, 24.52], [2.7, 1.32, 24.95], [1.38, 0.04, 25.66], [4.03, 2.59, 25.66], [4.41, 5.2, 26.37], [1.64, 2.69, 26.47], [3.02, 3.97, 27.05], [5.26, 1.32, 27.46], [4.03, 3.01, 28.27], [2.17, 5.1, 28.26], [2.33, 7.66, 7.4], [4.28, 5.49, 7.4], [6.16, 9.2, 8.36], [3.3, 6.57, 8.51], [1.94, 5.34, 9.26], [4.67, 7.81, 9.26], [4.93, 10.46, 10.06], [2.28, 7.95, 10.06], [3.61, 9.2, 10.76], [5.86, 6.57, 11.11], [4.78, 8.39, 11.95], [2.43, 10.02, 11.95], [2.12, 7.37, 12.85], [4.49, 5.78, 12.85], [6.16, 9.2, 13.68], [3.31, 6.57, 14.06], [1.97, 5.3, 14.78], [4.64, 7.85, 14.78], [4.94, 10.48, 15.46], [2.28, 7.93, 15.46], [3.61, 9.2, 16.18], [0.75, 6.57, 16.57], [4.79, 8.41, 17.39], [2.42, 9.99, 17.39], [2.12, 7.37, 18.28], [4.49, 5.78, 18.28], [6.16, 9.2, 19.11], [3.31, 6.57, 19.5], [1.97, 5.3, 20.22], [4.64, 7.85, 20.22], [4.94, 10.48, 20.89], [2.28, 7.93, 20.89], [3.61, 9.2, 21.61], [0.75, 6.57, 22.0], [4.79, 8.41, 22.82], [2.42, 9.99, 22.82], [2.13, 7.38, 23.73], [4.48, 5.77, 23.74], [1.06, 9.2, 24.52], [3.31, 6.58, 24.9], [2.01, 5.29, 25.62], [4.61, 7.87, 25.63], [4.96, 10.46, 26.48], [2.2, 7.95, 26.37], [3.58, 9.18, 27.05], [5.86, 6.58, 27.39], [4.43, 8.06, 28.28], [2.54, 10.11, 28.28], [2.62, 6.62, 40.6], [2.61, 8.06, 38.56], [3.88, 7.4, 36.51], [2.61, 6.77, 34.45], [2.62, 8.25, 32.36], [3.9, 7.6, 30.25], [2.65, 2.41, 40.6], [2.64, 3.85, 38.56], [3.91, 3.19, 36.51], [2.64, 2.57, 34.48], [2.64, 4.03, 32.36], [3.94, 3.36, 30.3], [1.36, 4.52, 40.6], [1.34, 5.96, 38.56], [2.62, 5.3, 36.51], [1.35, 4.66, 34.44], [1.34, 6.12, 32.41], [2.58, 5.48, 30.26], [5.18, 6.62, 40.6], [5.16, 8.06, 38.56], [1.33, 7.4, 36.51], [5.16, 6.75, 34.44], [5.13, 8.22, 32.41], [1.33, 7.59, 30.42], [1.39, 0.31, 40.6], [1.37, 1.75, 38.56], [2.65, 1.09, 36.51], [1.38, 0.45, 34.47], [1.37, 1.93, 32.47], [2.63, 1.29, 30.42], [5.21, 2.41, 40.6], [5.19, 3.85, 38.56], [1.36, 3.19, 36.51], [5.19, 2.56, 34.48], [5.16, 4.02, 32.41], [1.33, 3.34, 30.4], [3.91, 4.52, 40.6], [3.9, 5.96, 38.56], [5.18, 5.3, 36.51], [3.9, 4.67, 34.45], [3.85, 6.14, 32.35], [5.15, 5.49, 30.42], [1.33, 8.72, 40.6], [1.31, 10.16, 38.56], [2.59, 9.5, 36.51], [1.32, 8.85, 34.45], [1.31, 10.31, 32.44], [2.54, 9.72, 30.29], [3.94, 0.31, 40.6], [3.93, 1.75, 38.56], [5.21, 1.09, 36.51], [3.93, 0.45, 34.46], [3.9, 1.93, 32.46], [5.19, 1.29, 30.5], [3.88, 8.72, 40.6], [3.87, 10.16, 38.56], [5.15, 9.5, 36.51], [3.87, 8.86, 34.46], [3.84, 10.33, 32.41], [5.14, 9.74, 30.41]], "relaxed_positions_A": [[1.73, 2.41, 7.4], [3.68, 0.23, 7.4], [5.56, 3.95, 8.36], [2.7, 1.32, 8.51], [1.34, 0.08, 9.26], [4.07, 2.55, 9.26], [4.33, 5.2, 10.06], [1.68, 2.69, 10.06], [3.0, 3.94, 10.76], [5.26, 1.32, 11.11], [4.18, 3.13, 11.95], [1.83, 4.76, 11.95], [1.52, 2.11, 12.85], [3.89, 0.52, 12.85], [5.56, 3.94, 13.68], [2.7, 1.31, 14.06], [1.37, 0.04, 14.78], [4.04, 2.59, 14.78], [4.34, 5.22, 15.46], [1.67, 2.67, 15.46], [3.01, 3.94, 16.18], [5.26, 1.31, 16.57], [4.19, 3.15, 17.39], [1.82, 4.74, 17.39], [1.52, 2.11, 18.28], [3.89, 0.52, 18.28], [5.56, 3.94, 19.11], [2.7, 1.31, 19.5], [1.37, 0.04, 20.22], [4.04, 2.59, 20.22], [4.34, 5.22, 20.89], [1.67, 2.67, 20.89], [3.01, 3.94, 21.61], [5.26, 1.31, 22.0], [4.19, 3.15, 22.82], [1.82, 4.74, 22.82], [1.53, 2.12, 23.74], [3.88, 0.51, 23.75], [5.56, 3.94, 24.55], [2.7, 1.31, 24.95], [1.39, 0.02, 25.62], [4.01, 2.61, 25.62], [4.39, 5.24, 26.38], [1.63, 2.66, 26.43], [3.01, 3.96, 27.05], [5.25, 1.32, 27.49], [4.04, 3.02, 28.26], [2.08, 5.01, 28.26], [2.33, 7.66, 7.4], [4.28, 5.49, 7.4], [6.16, 9.2, 8.36], [3.3, 6.57, 8.51], [1.94, 5.34, 9.26], [4.67, 7.81, 9.26], [4.93, 10.46, 10.06], [2.28, 7.95, 10.06], [3.61, 9.2, 10.76], [5.86, 6.57, 11.11], [4.78, 8.39, 11.95], [2.43, 10.02, 11.95], [2.12, 7.37, 12.85], [4.49, 5.78, 12.85], [6.16, 9.2, 13.68], [3.31, 6.57, 14.06], [1.97, 5.3, 14.78], [4.64, 7.85, 14.78], [4.94, 10.48, 15.46], [2.28, 7.93, 15.46], [3.61, 9.2, 16.18], [0.75, 6.57, 16.57], [4.79, 8.41, 17.39], [2.42, 9.99, 17.39], [2.12, 7.37, 18.28], [4.49, 5.78, 18.28], [6.16, 9.2, 19.11], [3.31, 6.57, 19.5], [1.97, 5.3, 20.22], [4.64, 7.85, 20.22], [4.94, 10.48, 20.89], [2.28, 7.93, 20.89], [3.61, 9.2, 21.61], [0.75, 6.57, 22.0], [4.79, 8.41, 22.82], [2.42, 9.99, 22.82], [2.13, 7.38, 23.72], [4.48, 5.77, 23.72], [1.05, 9.2, 24.55], [3.3, 6.57, 24.92], [2.0, 5.27, 25.6], [4.6, 7.88, 25.6], [4.97, 10.49, 26.44], [2.21, 7.91, 26.38], [3.59, 9.19, 27.05], [5.85, 6.58, 27.45], [4.51, 8.14, 28.26], [2.55, 10.12, 28.26], [2.64, 6.6, 40.7], [2.63, 8.04, 38.65], [3.91, 7.38, 36.61], [2.63, 6.75, 34.53], [2.63, 8.25, 32.42], [3.91, 7.61, 30.31], [2.67, 2.39, 40.7], [2.66, 3.83, 38.65], [3.94, 3.17, 36.61], [2.66, 2.55, 34.56], [2.66, 4.04, 32.41], [3.95, 3.39, 30.34], [1.38, 4.49, 40.7], [1.37, 5.93, 38.65], [2.64, 5.27, 36.61], [1.37, 4.63, 34.52], [1.36, 6.12, 32.48], [2.59, 5.51, 30.31], [5.2, 6.6, 40.7], [5.18, 8.04, 38.65], [1.35, 7.38, 36.61], [5.18, 6.73, 34.52], [5.16, 8.23, 32.47], [1.34, 7.6, 30.46], [1.41, 0.29, 40.7], [1.39, 1.73, 38.65], [2.67, 1.07, 36.61], [1.4, 0.43, 34.55], [1.38, 1.94, 32.52], [2.64, 1.31, 30.46], [5.23, 2.39, 40.7], [5.21, 3.83, 38.65], [1.38, 3.17, 36.61], [5.21, 2.54, 34.56], [5.18, 4.03, 32.46], [1.35, 3.36, 30.45], [3.94, 4.49, 40.7], [3.92, 5.93, 38.65], [5.2, 5.27, 36.61], [3.92, 4.64, 34.53], [3.88, 6.15, 32.43], [5.17, 5.52, 30.47], [1.35, 8.7, 40.7], [1.34, 10.14, 38.65], [2.62, 9.48, 36.61], [1.34, 8.83, 34.53], [1.33, 10.33, 32.5], [2.56, 9.73, 30.35], [3.97, 0.29, 40.7], [3.95, 1.73, 38.65], [5.23, 1.07, 36.61], [3.95, 0.42, 34.54], [3.93, 1.94, 32.52], [5.21, 1.3, 30.53], [3.91, 8.7, 40.7], [3.89, 10.14, 38.65], [5.17, 9.48, 36.61], [3.89, 8.84, 34.54], [3.86, 10.34, 32.47], [5.15, 9.75, 30.47]], "largest_force_eV_per_A": 0.009}, "notes_on_the_results": {"known_limit": "Against measurements of liquid metals on crystals with a gap, this method's works of separation did worse than predicting no change. They are those of ideal, clean faces, and can be many times the measured ones, above all on diamond, SiC and nitrides. "}, "run_times": ["structure search with the learned potential PET-MAD and D3 (156 atoms): 224 s on 16 vCPUs (AMD EPYC).", "r²SCAN+rVV10 potentials and edges of a bulk crystal in our DFT code (12 atoms): 4 s on 16 vCPUs (AMD EPYC).", "HSE06 band edges of a bulk crystal in our DFT code (12 atoms): 12 s on 16 vCPUs (AMD EPYC).", "r²SCAN+rVV10 relaxation of a slab in our DFT code, 3 runs (60 to 156 atoms): 43 to 2,188 s each on 16 vCPUs (AMD EPYC, Intel Xeon).", "r²SCAN+rVV10 single point of a slab in our DFT code (156 atoms): 418 s on 60 vCPUs (AMD EPYC).", "r²SCAN+rVV10 single point of a slab in our DFT code, 2 runs (60 to 96 atoms): 112 to 231 s each on 16 vCPUs (Intel Xeon)."]}